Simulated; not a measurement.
{"material": "P6/mmm ZrB₂(11-20) on P-1 HfZrO₄(001) [baddeleyite (001)]", "family": "metals on semiconductors and insulators", "design": {"substrate": "HfZrO4", "film": "ZrB2", "fit": 1}, "method": "One abrupt interface between two stoichiometric slabs in vacuum, at 0 K, with the film strained to the substrate. Indices are on the axes of each space group's standard setting. Each crystal was relaxed beforehand in r²SCAN+rVV10 in VASP. The learned potential PET-MAD ranked its faces and endings, and with D3 chose the arrangement, and but for magnetic metals and some other magnets set the film's thinning and inner displacements and each slab's far face, which DFT holds as they are. r²SCAN+rVV10 in our DFT code (PAW, 480 eV, dipole correction) relaxed up to 6 Å on each side of the interface, and the same atoms of each slab alone, for up to three pairs of endings. The values are those of the pair with the highest work of separation less the cost of its two cuts, which is the potential's less what the bare slabs gain in DFT. Band edges are those of the unstrained bulk crystals in HSE06, plus any spin–orbit shift from r²SCAN in VASP, lined up by the atoms' potentials in each slab's middle, and followed to the interface along any field there.", "check_against_measurements": {"summary": "The barriers were compared with published measurements on 249 pairs, whatever face was measured and with a pair's two barriers related by its measured gap, and were 0.45 eV off for electrons and 0.53 for holes (root mean square), with the largest misses on wide gaps. Their differences between two substrates under one metal beat predicting none, though for electrons only narrowly without the gaps of over 5 eV, but those between two metals on one substrate didn't: they were 0.44 eV off against 0.38, though 70% of those measured at 0.2 eV or more had the right sign. The works were compared with those of 62 pairs, mostly from liquid drops on ceramics or glass and then raised by 28% (the median by which the solid metals' calculated surface energies exceed their liquids' measured surface tensions), and were 0.76 J/m² too high on average, most of all on nitrides, SiC and diamond, and their differences were worse than predicting none (1.04 against 0.54 J/m²). The dipole is unchecked. Where two metals' barriers were calculated to differ by 0.65 eV or more, the measured difference was typically a third of that, so a ranking of metals is the calculation's, and may not hold in real contacts. The 25 electron barriers that were calculated at 0.6 eV or less, with 1.5 eV or more for holes, were 0.5 eV too low on average. About a fifth of the library was added after this comparison: most of its magnets, ordered alloys and semimetals, every crystal of over 24 atoms, and those with Pr, Nd or a noble gas. Eleven electron barriers with those metals, seven of them Cr's, were then 0.77 eV off, or 0.43 without Cr on BN, which was 2.2 eV too low. Three more were stopped unfinished.", "properties": {"electron barrier": {"bar": "missed, with an error in a change of substrate of 0.63 eV, against a bar of 0.40 and 1.31 for predicting no change", "least_change_taken_as_resolved": "0.65 eV"}, "hole barrier": {"bar": "missed, with an error in a change of substrate of 0.80 eV, against a bar of 0.40 and 1.71 for predicting no change", "least_change_taken_as_resolved": "0.8 eV"}}, "failed": {"a barrier's change between two metals on one substrate": "an error of 0.44 eV, against a bar of 0.40 and 0.38 for predicting no change", "work of separation": "an error in a change of 1.04 J/m², against a bar of 0.45 and 0.54 for predicting no change"}}, "known_limit": "Against measurements of liquid metals on crystals with a gap, this method's works of separation did worse than predicting no change. They are those of ideal, clean faces, and can be many times the measured ones, above all on diamond, SiC and nitrides.", "warnings": ["HfZrO₄ is a small ordered cell, which stands for a crystal whose mixed atoms are usually disordered. Its gap and band edges may differ from a random one's by a few tenths of an eV.", "Nothing tests how far the two crystals would react in time, or whether this interface could be grown. Other faces, endings or oxygen contents can give very different values."], "caution": "Some of these results are doubtful; see the notes after them.", "substrate": {"formula": "HfZrO4", "space_group": "P-1", "lattice_lengths_A": [5.118, 5.194, 5.295], "face": "(001)", "cells_in_the_ending": 1, "outer_planes_before_relaxing": "O, ZrO at 0.8 Å, HfO at 1.6 Å, O₂ at 2.5 Å (the cut goes through a plane of O₂, and leaves it partly filled, with O)", "on_the_relaxed_bare_face": "each element's outermost atom lies at a depth of 0.0 Å for O, 0.9 Å for Zr and 1.2 Å for Hf", "hse06_gap_eV": 5.37, "r2scan_rvv10_gap_without_spin_orbit_coupling_eV": 4.29, "spin_orbit_coupling_included": true, "bare_ionisation_energy_eV": 8.3, "bare_electron_affinity_eV": 2.93}, "film": {"formula": "ZrB2", "space_group": "P6/mmm", "lattice_lengths_A": [3.165, 3.165, 3.547], "face": "(11-20)", "cells_in_the_ending": 1, "outer_planes_before_relaxing": "ZrB₂, ZrB₂ at 1.6 Å", "on_the_relaxed_bare_face": "each element's outermost atom lies at a depth of 0.0 Å for Zr and 0.1 Å for B", "note": "The lattice lengths are the unstrained crystal's, and the bare levels the strained film's.", "bare_work_function_eV": 4.08}, "fit": "4 cells of ZrB₂(11-20) on 3 of HfZrO₄(001), with [0001] along [1-10], in 79.7 Å² and 240 atoms; the film is strained by +2.8% and −0.3% in the plane and −0.6% along its normal", "values": {"electron_barrier_eV": 1.56, "hole_barrier_eV": 3.81, "work_of_separation_J_per_m2": 2.46, "shortest_distance_across_A": 1.44, "interface_dipole_eV": -0.41}, "standard_errors": {"work_of_separation_J_per_m2": 0.01, "electron_barrier_eV": 0.28, "hole_barrier_eV": 0.28, "interface_dipole_eV": 0.25, "shortest_distance_across_A": 0.01}, "definitions": {"electron_barrier_eV": "The substrate's conduction edge less the Fermi level.", "hole_barrier_eV": "The Fermi level less the substrate's valence edge.", "work_of_separation_J_per_m2": "The energy to part the interface into two relaxed slabs, with the film still strained.", "shortest_distance_across_A": "The shortest distance between an atom of the substrate and one of the film.", "interface_dipole_eV": "How far joining raises the film's levels against the substrate's, from where a common vacuum level puts them.", "standard_errors": "Rough allowances for tied endings, a field in a slab, charge in r²SCAN's bands or a semimetal's gap on the k-mesh. They aren't statistical, and leave out the method's own error."}, "search": ["the learned potential PET-MAD, with D3's dispersion, relaxed 32 placings of 2 pairs of endings, and has a work of separation of 2.46 J/m² for this one", "HfZrO₄ ends, before relaxing and in one cell of its face, in O, ZrO at 0.8 Å, HfO at 1.6 Å, O₂ at 2.5 Å (the cut goes through a plane of O₂, and leaves it partly filled, with O)", "ZrB₂ ends, before relaxing and in one cell of its face, in ZrB₂, ZrB₂ at 1.6 Å", "HfZrO₄'s indices are on its ordered cell's axes, and its (001) is the (001) face of its parent baddeleyite"], "other_endings": ["in the same DFT with HfZrO₄ ending in O, HfO at 0.8 Å, ZrO at 1.5 Å, O₂ at 2.5 Å (the cut goes through a plane of O₂, and leaves it partly filled, with O), which ranks 0.04 J/m² behind: electron barrier 1.00 eV, hole barrier 4.36 eV, dipole +0.09 eV and work of separation 2.47 J/m², with a bare ionisation energy of 8.36 eV for HfZrO₄ and B–O nearest across (its joined cell's furthest atom, of O, moved 2.00 Å; less sure, for a rearranged joined cell and the start of a reaction or of mixing)", "another pair of endings ties with the first, in this ranking or in the potential's alone, so its values could have come first"], "bonding": "shortest distance across 1.44 Å (B–O, the film's atom first); contacts within 1.17 times their covalent radii and 0.7 Å of both atoms' shortest: B–O 1.3 per nm² at 1.44 Å, Zr–O 5.0 per nm² at 1.99–2.17 Å, B–Zr 3.8 per nm² at 2.49–2.81 Å", "structure": {"cell_A": [[-5.106, 5.194, 0.0], [-10.249, -5.194, 0.0], [0.0, 0.0, 48.0]], "symbols": "O O Zr Hf O O O O Hf Zr O O O O Zr Hf O O O O Hf Zr O O O O Zr Hf O O O O Hf Zr O O O O Zr Hf O O O O Hf Zr O O O O Zr Hf O O O O Hf Zr O O O O Zr Hf O O O O Hf Zr O O O O Zr Hf O O O O Hf Zr O O O O Zr Hf O O O O Hf Zr O O O O Zr Hf O O O O Hf Zr O O O O Zr Hf O O O O Hf Zr O O O O Zr Hf O O O O Hf Zr O O O O Zr Hf O O O O Hf Zr O O Zr B B Zr B B Zr B B Zr B B Zr B B Zr B B Zr B B Zr B B Zr B B Zr B B Zr B B Zr B B Zr B B Zr B B Zr B B Zr B B Zr B B Zr B B Zr B B Zr B B Zr B B Zr B B Zr B B Zr B B Zr B B Zr B B Zr B B Zr B B Zr B B Zr B B Zr B B Zr B B", "substrate_atoms": 144, "positions_from_the_learned_potential_A": [[-7.43, 3.72, 7.41], [-5.13, 1.07, 7.76], [-3.56, -0.18, 8.31], [-6.3, 2.48, 8.59], [-4.77, -1.52, 9.07], [-7.87, 1.36, 9.48], [-2.38, -1.19, 9.98], [-5.55, 1.72, 10.52], [-8.97, 2.86, 10.89], [-6.73, 0.26, 11.28], [-5.06, -0.89, 11.64], [-8.32, 1.36, 12.24], [-2.74, -1.33, 12.54], [-6.02, 0.89, 13.23], [-4.29, -0.19, 13.51], [-7.19, 2.41, 13.93], [-5.46, 3.48, 14.21], [-8.75, 1.3, 14.91], [-3.15, -1.25, 15.13], [-6.43, 1.76, 15.83], [-4.72, -2.37, 16.11], [-7.61, 0.24, 16.54], [-5.87, 4.34, 16.81], [-9.19, 1.37, 17.53], [-3.58, -1.33, 17.74], [-6.88, 0.88, 18.45], [-5.14, 4.99, 18.73], [-8.05, 2.4, 19.16], [-6.32, 3.47, 19.44], [-9.62, 1.28, 20.14], [-4.01, -1.26, 20.35], [-7.29, 1.75, 21.06], [-5.57, 2.82, 21.34], [-8.47, 0.23, 21.76], [-6.73, 4.33, 22.04], [-10.03, 1.35, 22.73], [-4.45, -1.33, 23.06], [-7.72, 0.9, 23.68], [-0.91, -0.2, 23.99], [-8.9, 2.38, 24.36], [-7.19, 3.5, 24.75], [-5.39, 1.24, 25.32], [-4.83, -1.32, 25.85], [-8.04, 1.65, 26.29], [-6.41, 2.78, 26.61], [-9.2, 0.17, 26.91], [-2.14, -0.72, 27.39], [-4.91, 1.91, 27.66], [-12.56, -1.47, 7.41], [-10.26, -4.12, 7.76], [-13.8, -0.18, 8.31], [-11.43, -2.71, 8.59], [-4.76, 3.68, 9.07], [-2.76, 1.36, 9.48], [-12.62, -1.19, 9.98], [-10.68, -3.47, 10.52], [-3.85, 2.86, 10.89], [-1.61, 0.26, 11.28], [-5.05, 4.31, 11.64], [-3.2, 1.36, 12.24], [-12.97, -1.33, 12.54], [-0.9, 0.89, 13.23], [-14.53, -0.19, 13.51], [-12.32, -2.78, 13.93], [-10.59, -1.71, 14.21], [-3.63, 1.3, 14.91], [-13.39, -1.25, 15.13], [-11.56, -3.44, 15.83], [-4.7, 2.83, 16.11], [-2.49, 0.24, 16.54], [-11.0, -0.85, 16.81], [-4.07, 1.37, 17.53], [-13.81, -1.33, 17.74], [-1.76, 0.88, 18.45], [-10.27, -0.21, 18.73], [-2.93, 2.4, 19.16], [-11.45, -1.72, 19.44], [-4.5, 1.28, 20.14], [-4.0, 3.93, 20.35], [-2.18, 1.75, 21.06], [-10.7, -2.38, 21.34], [-3.36, 0.23, 21.76], [-11.87, -0.86, 22.04], [-4.94, 1.34, 22.75], [-4.44, 3.87, 23.02], [-2.59, 0.89, 23.61], [-11.14, -0.22, 23.95], [-3.85, 2.34, 24.34], [-12.33, -1.77, 24.64], [-10.44, -3.96, 25.5], [-4.81, 3.89, 25.73], [-2.92, 1.49, 26.03], [-11.67, -2.47, 26.48], [-4.02, 0.16, 27.06], [-12.61, -0.91, 27.19], [-2.0, 1.85, 28.41], [-7.44, -1.47, 7.41], [-10.25, 1.07, 7.76], [-8.68, -0.18, 8.31], [-6.31, -2.71, 8.59], [-9.89, -1.52, 9.07], [-7.89, -3.84, 9.48], [-7.5, -1.19, 9.98], [-10.67, 1.72, 10.52], [-8.98, -2.34, 10.89], [-11.85, 0.26, 11.28], [-10.18, -0.89, 11.64], [-8.33, -3.83, 12.24], [-7.86, -1.33, 12.54], [-11.14, 0.89, 13.23], [-9.41, -0.19, 13.51], [-7.2, -2.78, 13.93], [-5.47, -1.71, 14.21], [-8.77, -3.9, 14.91], [-8.27, -1.25, 15.13], [-11.55, 1.76, 15.83], [-9.83, -2.37, 16.11], [-12.73, 0.24, 16.54], [-5.88, -0.85, 16.81], [-9.2, -3.83, 17.53], [-8.69, -1.33, 17.74], [-12.0, 0.88, 18.45], [-5.15, -0.21, 18.73], [-8.06, -2.79, 19.16], [-6.34, -1.72, 19.44], [-9.63, -3.91, 20.14], [-9.13, -1.26, 20.35], [-7.31, -3.45, 21.06], [-5.58, -2.38, 21.34], [-13.59, 0.23, 21.76], [-6.75, -0.86, 22.04], [-10.07, -3.84, 22.81], [-9.55, -1.35, 23.03], [-12.84, 0.9, 23.68], [-6.04, -0.21, 23.97], [-8.94, -2.84, 24.42], [-7.21, -1.69, 24.76], [-10.4, 1.28, 25.25], [-10.02, -1.33, 25.71], [-8.12, -3.53, 26.28], [-6.45, -2.45, 26.59], [-14.19, 0.1, 27.1], [-7.69, -1.1, 27.46], [-10.76, 1.21, 27.63], [-10.01, -3.38, 40.59], [-4.91, 4.36, 40.46], [-7.41, -3.33, 40.46], [-8.08, -1.43, 39.0], [-8.1, -4.04, 39.0], [-14.47, -0.13, 39.01], [-10.01, -3.38, 37.43], [-4.87, 4.41, 37.41], [-7.45, -3.38, 37.41], [-8.08, -1.43, 35.85], [-8.09, -4.03, 35.85], [-14.48, -0.13, 35.85], [-10.01, -3.38, 34.29], [-4.87, 4.41, 34.28], [-7.45, -3.38, 34.29], [-8.08, -1.43, 32.73], [-8.1, -4.03, 32.73], [-14.48, -0.14, 32.71], [-9.99, -3.39, 31.16], [-4.89, 4.41, 31.11], [-7.46, -3.37, 31.14], [-1.7, -0.2, 29.43], [-8.15, -4.03, 29.66], [-14.5, -0.08, 29.59], [-12.56, -0.78, 40.59], [-2.36, 1.76, 40.46], [-9.96, -0.74, 40.46], [-10.64, 1.16, 39.0], [-10.65, -1.44, 39.0], [-11.92, -2.72, 39.01], [-12.56, -0.78, 37.43], [-2.32, 1.81, 37.41], [-10.0, -0.78, 37.41], [-10.64, 1.16, 35.85], [-10.64, -1.43, 35.85], [-11.93, -2.73, 35.85], [-12.56, -0.78, 34.29], [-2.32, 1.81, 34.27], [-10.01, -0.79, 34.29], [-10.64, 1.17, 32.73], [-10.64, -1.44, 32.72], [-11.92, -2.73, 32.7], [-12.57, -0.76, 31.13], [-2.3, 1.81, 31.12], [-9.99, -0.79, 31.15], [-4.28, 2.45, 29.52], [-10.6, -1.46, 29.66], [-11.83, -2.68, 29.62], [-8.71, 3.11, 40.59], [-8.76, 0.46, 40.46], [-6.11, 3.16, 40.46], [-1.68, -0.13, 39.0], [-6.8, 2.45, 39.0], [-8.07, 1.17, 39.01], [-8.71, 3.11, 37.43], [-8.72, 0.52, 37.41], [-6.15, 3.11, 37.41], [-1.68, -0.13, 35.85], [-6.8, 2.46, 35.85], [-8.08, 1.16, 35.85], [-8.71, 3.11, 34.29], [-8.72, 0.52, 34.29], [-6.16, 3.11, 34.28], [-1.68, -0.14, 32.71], [-6.8, 2.46, 32.73], [-8.07, 1.16, 32.73], [-8.71, 3.11, 31.14], [-8.72, 0.5, 31.16], [-6.16, 3.11, 31.13], [-10.66, 1.17, 29.61], [-6.87, 2.41, 29.71], [-8.07, 1.2, 29.66], [-6.16, 0.52, 40.59], [-6.21, -2.13, 40.46], [-3.56, 0.56, 40.46], [-4.23, 2.46, 39.0], [-4.25, -0.14, 39.0], [-5.52, -1.43, 39.01], [-6.16, 0.52, 37.43], [-6.17, -2.08, 37.41], [-3.6, 0.51, 37.41], [-4.24, 2.46, 35.85], [-4.24, -0.13, 35.85], [-5.53, -1.43, 35.85], [-6.16, 0.52, 34.29], [-6.16, -2.08, 34.29], [-3.6, 0.51, 34.28], [-4.23, 2.47, 32.71], [-4.24, -0.13, 32.72], [-5.52, -1.43, 32.72], [-6.16, 0.51, 31.13], [-6.17, -2.08, 31.14], [-3.58, 0.52, 31.1], [-8.06, -1.41, 29.51], [-4.26, -0.2, 29.63], [-5.47, -1.4, 29.65]], "relaxed_positions_A": [[-7.43, 3.72, 7.41], [-5.13, 1.07, 7.76], [-3.56, -0.18, 8.31], [-6.3, 2.48, 8.59], [-4.77, -1.52, 9.07], [-7.87, 1.36, 9.48], [-2.38, -1.19, 9.98], [-5.55, 1.72, 10.52], [-8.97, 2.86, 10.89], [-6.73, 0.26, 11.28], [-5.06, -0.89, 11.64], [-8.32, 1.36, 12.24], [-2.74, -1.33, 12.54], [-6.02, 0.89, 13.23], [-4.29, -0.19, 13.51], [-7.19, 2.41, 13.93], [-5.46, 3.48, 14.21], [-8.75, 1.3, 14.91], [-3.15, -1.25, 15.13], [-6.43, 1.76, 15.83], [-4.72, -2.37, 16.11], [-7.61, 0.24, 16.54], [-5.87, 4.34, 16.81], [-9.19, 1.37, 17.53], [-3.58, -1.33, 17.74], [-6.88, 0.88, 18.45], [-5.14, 4.99, 18.73], [-8.05, 2.4, 19.16], [-6.32, 3.47, 19.44], [-9.62, 1.28, 20.14], [-4.01, -1.26, 20.35], [-7.29, 1.75, 21.06], [-5.57, 2.82, 21.34], [-8.47, 0.23, 21.76], [-6.73, 4.33, 22.04], [-10.03, 1.36, 22.71], [-4.45, -1.33, 23.03], [-7.72, 0.91, 23.65], [-0.9, -0.2, 24.01], [-8.89, 2.39, 24.37], [-7.18, 3.52, 24.74], [-5.38, 1.25, 25.29], [-4.85, -1.32, 25.8], [-8.01, 1.65, 26.25], [-6.39, 2.79, 26.62], [-9.2, 0.17, 26.84], [-2.18, -0.73, 27.39], [-4.97, 1.85, 27.68], [-12.56, -1.47, 7.41], [-10.26, -4.12, 7.76], [-13.8, -0.18, 8.31], [-11.43, -2.71, 8.59], [-4.76, 3.68, 9.07], [-2.76, 1.36, 9.48], [-12.62, -1.19, 9.98], [-10.68, -3.47, 10.52], [-3.85, 2.86, 10.89], [-1.61, 0.26, 11.28], [-5.05, 4.31, 11.64], [-3.2, 1.36, 12.24], [-12.97, -1.33, 12.54], [-0.9, 0.89, 13.23], [-14.53, -0.19, 13.51], [-12.32, -2.78, 13.93], [-10.59, -1.71, 14.21], [-3.63, 1.3, 14.91], [-13.39, -1.25, 15.13], [-11.56, -3.44, 15.83], [-4.7, 2.83, 16.11], [-2.49, 0.24, 16.54], [-11.0, -0.85, 16.81], [-4.07, 1.37, 17.53], [-13.81, -1.33, 17.74], [-1.76, 0.88, 18.45], [-10.27, -0.21, 18.73], [-2.93, 2.4, 19.16], [-11.45, -1.72, 19.44], [-4.5, 1.28, 20.14], [-4.0, 3.93, 20.35], [-2.18, 1.75, 21.06], [-10.7, -2.38, 21.34], [-3.36, 0.23, 21.76], [-11.87, -0.86, 22.04], [-4.93, 1.36, 22.73], [-4.45, 3.87, 23.01], [-2.6, 0.89, 23.6], [-11.15, -0.24, 23.96], [-3.84, 2.34, 24.35], [-12.32, -1.79, 24.61], [-10.43, -3.96, 25.48], [-4.78, 3.89, 25.75], [-2.93, 1.51, 26.04], [-11.65, -2.5, 26.48], [-4.02, 0.15, 27.07], [-12.44, -0.81, 27.1], [-1.98, 1.87, 28.38], [-7.44, -1.47, 7.41], [-10.25, 1.07, 7.76], [-8.68, -0.18, 8.31], [-6.31, -2.71, 8.59], [-9.89, -1.52, 9.07], [-7.89, -3.84, 9.48], [-7.5, -1.19, 9.98], [-10.67, 1.72, 10.52], [-8.98, -2.34, 10.89], [-11.85, 0.26, 11.28], [-10.18, -0.89, 11.64], [-8.33, -3.83, 12.24], [-7.86, -1.33, 12.54], [-11.14, 0.89, 13.23], [-9.41, -0.19, 13.51], [-7.2, -2.78, 13.93], [-5.47, -1.71, 14.21], [-8.77, -3.9, 14.91], [-8.27, -1.25, 15.13], [-11.55, 1.76, 15.83], [-9.83, -2.37, 16.11], [-12.73, 0.24, 16.54], [-5.88, -0.85, 16.81], [-9.2, -3.83, 17.53], [-8.69, -1.33, 17.74], [-12.0, 0.88, 18.45], [-5.15, -0.21, 18.73], [-8.06, -2.79, 19.16], [-6.34, -1.72, 19.44], [-9.63, -3.91, 20.14], [-9.13, -1.26, 20.35], [-7.31, -3.45, 21.06], [-5.58, -2.38, 21.34], [-13.59, 0.23, 21.76], [-6.75, -0.86, 22.04], [-10.06, -3.83, 22.78], [-9.55, -1.34, 23.0], [-12.84, 0.89, 23.67], [-6.03, -0.21, 23.98], [-8.92, -2.83, 24.41], [-7.22, -1.67, 24.74], [-10.4, 1.25, 25.22], [-10.0, -1.35, 25.66], [-8.09, -3.49, 26.25], [-6.46, -2.41, 26.62], [-14.08, 0.12, 27.14], [-7.66, -1.02, 27.45], [-10.51, 1.42, 27.64], [-10.01, -3.38, 40.62], [-4.91, 4.35, 40.49], [-7.41, -3.34, 40.49], [-8.08, -1.44, 39.03], [-8.1, -4.04, 39.03], [-14.47, -0.13, 39.04], [-10.01, -3.38, 37.46], [-4.87, 4.4, 37.44], [-7.45, -3.39, 37.44], [-8.09, -1.44, 35.88], [-8.09, -4.03, 35.88], [-14.48, -0.14, 35.88], [-10.01, -3.39, 34.31], [-4.87, 4.4, 34.3], [-7.46, -3.39, 34.31], [-8.08, -1.44, 32.75], [-8.09, -4.03, 32.72], [-14.49, -0.14, 32.71], [-9.98, -3.39, 31.13], [-4.89, 4.4, 31.11], [-7.46, -3.37, 31.14], [-1.73, -0.2, 29.44], [-8.14, -4.04, 29.62], [-14.49, -0.12, 29.59], [-12.56, -0.79, 40.62], [-2.36, 1.76, 40.49], [-9.96, -0.74, 40.49], [-10.64, 1.16, 39.03], [-10.65, -1.45, 39.03], [-11.92, -2.73, 39.04], [-12.56, -0.79, 37.46], [-2.32, 1.81, 37.44], [-10.0, -0.79, 37.44], [-10.64, 1.16, 35.88], [-10.64, -1.44, 35.88], [-11.93, -2.74, 35.88], [-12.56, -0.79, 34.31], [-2.32, 1.81, 34.3], [-10.01, -0.79, 34.31], [-10.64, 1.16, 32.75], [-10.64, -1.44, 32.72], [-11.93, -2.74, 32.7], [-12.57, -0.77, 31.11], [-2.31, 1.8, 31.11], [-9.98, -0.78, 31.14], [-4.28, 2.41, 29.54], [-10.6, -1.44, 29.66], [-11.82, -2.67, 29.6], [-8.71, 3.11, 40.62], [-8.76, 0.46, 40.49], [-6.11, 3.15, 40.49], [-1.68, -0.14, 39.03], [-6.8, 2.45, 39.03], [-8.07, 1.17, 39.04], [-8.71, 3.11, 37.46], [-8.72, 0.51, 37.44], [-6.15, 3.1, 37.44], [-1.68, -0.14, 35.88], [-6.8, 2.46, 35.88], [-8.08, 1.16, 35.88], [-8.72, 3.11, 34.33], [-8.72, 0.51, 34.31], [-6.16, 3.11, 34.31], [-1.68, -0.15, 32.73], [-6.79, 2.46, 32.74], [-8.08, 1.16, 32.75], [-8.73, 3.12, 31.15], [-8.72, 0.5, 31.16], [-6.15, 3.11, 31.14], [-10.66, 1.18, 29.6], [-6.88, 2.41, 29.72], [-8.03, 1.21, 29.73], [-6.16, 0.51, 40.62], [-6.21, -2.14, 40.49], [-3.56, 0.56, 40.49], [-4.24, 2.46, 39.03], [-4.25, -0.15, 39.03], [-5.52, -1.43, 39.04], [-6.16, 0.51, 37.46], [-6.17, -2.09, 37.44], [-3.6, 0.51, 37.44], [-4.24, 2.46, 35.88], [-4.24, -0.14, 35.88], [-5.53, -1.44, 35.88], [-6.16, 0.51, 34.33], [-6.17, -2.09, 34.31], [-3.6, 0.51, 34.3], [-4.24, 2.46, 32.73], [-4.24, -0.14, 32.74], [-5.53, -1.44, 32.75], [-6.14, 0.5, 31.15], [-6.18, -2.09, 31.15], [-3.59, 0.51, 31.13], [-8.04, -1.42, 29.49], [-4.26, -0.21, 29.64], [-5.49, -1.39, 29.67]], "largest_force_eV_per_A": 0.03}, "notes_on_the_results": {"warnings": ["HfZrO₄'s bare levels, and so the dipole, are those of its partly filled plane, and may be far from a real surface's. So may the line-up, where the crystals hardly bond.", "The joined cell has rearranged, moving an atom of O in HfZrO₄ by 1.5 Å, and another search could end elsewhere.", "The crystals have begun to react or mix, and the values include that. These atoms have lost at least half of their shortest bonds to their own crystal, and are bonded to the other: 1 O of HfZrO₄ (from Zr to B)."]}, "run_times": ["structure search with the learned potential PET-MAD and D3 (240 atoms): 502 s on 16 vCPUs (AMD EPYC).", "r²SCAN+rVV10 potentials and edges of a bulk crystal in our DFT code (12 atoms): 6 s on 16 vCPUs (AMD EPYC).", "HSE06 band edges of a bulk crystal in our DFT code (12 atoms): 9 s on 16 vCPUs (AMD EPYC).", "r²SCAN+rVV10 relaxation of a slab in our DFT code, 5 runs (96 to 240 atoms): 59 to 762 s each on 16 vCPUs (AMD EPYC).", "r²SCAN+rVV10 single point of a slab in our DFT code, 2 runs (240 atoms): 403 to 428 s each on 60 vCPUs (AMD EPYC, Intel Xeon).", "r²SCAN+rVV10 single point of a slab in our DFT code, 3 runs (96 to 144 atoms): 130 to 416 s each on 16 vCPUs (AMD EPYC, Intel Xeon)."]}